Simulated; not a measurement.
{"reaction": "TiF4 + HCl → TiClF3 + HF", "what": "Protolysis in the gas: the Cl of HCl takes the place of F on Ti, and that leaves with its H.", "about": "One reaction of two uncharged molecules in the gas. The first is a precursor for atomic layer or chemical vapour deposition, a fragment of one or the product of its earlier exchanges, and the other a co-reactant, etchant, by-product or radical that it may meet. Such reactions run where doses overlap, and are only analogues of those on a surface. The reaction was listed by rule, so the same pair may react faster in another way, and its molecules may never have been made. Each is taken as a monomer, though some, such as BH3 and many of Al's, dimerise. Formulas show which atoms are joined, and no multiple bonds.", "method": {"program": "PySCF 2.15.1, in Gaussian basis sets with density fitting. Elements beyond Kr have scalar-relativistic core potentials, and lighter ones no relativity.", "search": "The learned potential OrbMol-v2 searched each molecule's shapes, conformers and spins. It sought the path from random guesses with the bonds half made, and by drawing the free molecules together, and followed each saddle down on both sides. Isomers of one complex are taken to interconvert freely.", "structures": "The lowest few forms of each molecule and the lowest path's saddles were relaxed in ωB97X-D3(BJ), in def2-TZVP with def2-SVP on C and H. So were that path's intermediates, and the reactants' complex and the deepest one where the potential binds them by over 34 kJ/mol, in one whole spin. That functional also gave the harmonic vibrations (by finite differences), the dipoles, the Mayer bond orders and the Hirshfeld charges, whose free atoms are spherical, spin-restricted Hartree–Fock ones.", "energies": "Single points on those structures in def2-TZVPD, with no counterpoise correction. ωB97M-V is the main method, and each molecule has the spin that is lowest in it. Open shells are unrestricted, and so is a singlet saddle, pair's complex or molecule with a partly filled d shell, where ωB97X-D3(BJ) finds that lower. Those states were tested for stability only in that functional, from which the others start. The d⁰ molecules of Cr, Ru and Os were tested too, unless a doubt says otherwise, but are taken as open shells only where all four functionals prefer that by 8 kJ/mol or more, since exact exchange favours it. Other singlet molecules are restricted and untested. r²SCAN has no exact exchange, and usually puts barriers too low. Spin–orbit coupling is left out, but for the levels of free O, OH and halogen atoms, which are from separate first-order PBE0 runs in our DFT code.", "CCSD(T)": "On restricted Hartree–Fock orbitals with a frozen core, in def2-TZVPP, plus MP2's change on going to def2-QZVPP. It isn't extrapolated to a complete basis. Transition metals' outer s and p shells, and the d shells of Ga to Br and In to I, are correlated in these valence bases with no counterpoise correction, which overbinds their saddles and complexes (by up to 26 kJ/mol, or 39%, in a few tests in MP2).", "thermal_terms": "Ideal gases at 1 bar, of rigid rotors with unscaled harmonic vibrations, each in one conformer. The entropy of modes under about 100 cm⁻¹ is damped by Grimme's formula. All the methods share these terms.", "rates": "Transition-state theory from the free reactants over each saddle, with Eckart's tunnelling. That is in series with their meeting, as hard spheres 5 Å across, and with the products' parting, by detailed balance with such a meeting (or for a single product, with its falling apart at kT/h). They're forward rates, in the limit of high pressure, with any complex in a steady state. An error of 10 kJ/mol changes one eightfold at 300 °C. The shared entropies' error can be tenfold too, and isn't in the spread."}, "known_errors": ["Against measurements on small molecules, ωB97M-V missed three of our five marks. Its reaction enthalpies are off by 7 kJ/mol on average (8%) in 27 cases with no transition metal, which passed, and by 20 (24%) in 14 with one, which missed. Its 16 rates of abstraction are off threefold on average, which passed. Its 12 other rates are off twentyfold, and their changes between like cases by 106%, which missed. The worst are its only two of transition metals: Ti(NMe2)4 with NH3 is ten million times too slow, for no known reason, and Fe(CO)4 with H2, which changes spin, 20,000 times too fast. Its 20 activation energies are off by 7 kJ/mol (42%), which missed. In that order CCSD(T), which lacks that Ti case, is off by 6%, 16%, elevenfold, eightfold and 21%. Four more cases have no calculated rate. Nearly all the rates are of silanes and germanes, and none is of Mo, W, Ru, Rh or Ir, nor of an exchange between centres, a silylation, an addition to an oxo or a transfer of O.", "In 47 random cases with a rate, most of them small, a separate search from other random starts gave one over ten times higher in 1 (2%), by 300,000 times, and over ten times lower in 2.", "DFT refines only the potential's lowest saddle for a stage, unless that fails. "], "molecules": {"TiF4": {"spin": "singlet", "reacting_bonds": ["Ti–F 1.74 Å, order 0.98"], "dipole_D": 0.0, "symmetry_number": 12}, "HCl": {"spin": "singlet", "reacting_bonds": ["H–Cl 1.28 Å, order 0.99"], "dipole_D": 1.26, "symmetry_number": 1}, "TiClF3": {"spin": "singlet", "reacting_bonds": ["Ti–Cl 2.17 Å, order 1.12"], "dipole_D": 0.09, "symmetry_number": 3}, "HF": {"spin": "singlet", "reacting_bonds": ["H–F 0.93 Å, order 0.97"], "dipole_D": 1.9, "symmetry_number": 1}}, "reaction_enthalpy_at_298_K_kJ_mol": {"ωB97M-V": 31.2, "PW6B95-D3(BJ)": 26.0, "PBE0-D3(BJ)": 24.8, "r²SCAN-D4": 29.2, "CCSD(T)": 23.6, "range": "7.6 kJ/mol, 28% of their mean size", "signs": "agree"}, "of_which_zero_point_kJ_mol": 4.3, "reaction_entropy_at_298_K_J_mol_K": 9.4, "ωB97M-V_reaction_free_energy_at_1_bar_kJ_mol": {"100 °C": 27.7, "200 °C": 26.8, "300 °C": 25.8, "400 °C": 24.8}, "paths": [{"whole_spin": "singlet", "tries": 192, "path": "The lowest found. A lower one may exist.", "stages": [{"saddle_between": "the reactants' complex and the products' complex, by descents in DFT", "imaginary_mode_cm-1": "500i", "enthalpy_over_the_free_reactants_at_298_K_kJ_mol": {"ωB97M-V": 50.6, "PW6B95-D3(BJ)": 50.7, "PBE0-D3(BJ)": 42.8, "r²SCAN-D4": 33.3, "CCSD(T)": 47.9, "range": "17.4 kJ/mol, 39% of their mean size", "signs": "agree"}, "of_which_zero_point_kJ_mol": 1.4, "entropy_at_298_K_J_mol_K": -129.1, "parting": ["Ti–F 1.98 Å, order 0.49", "H–Cl 1.53 Å, order 0.50"], "forming": ["Ti–Cl 2.51 Å, order 0.60", "H–F 1.17 Å, order 0.42"], "charge_on_the_first_reactants_atoms_e": -0.02, "structure_Å": "Ti 0.00 0.00 0.00; F 0.43 0.92 1.40; F -1.72 0.21 -0.96; F 0.93 -1.45 -0.08; F 0.71 0.95 -1.27; Cl -1.87 -1.14 1.21; H -2.19 -0.42 -0.09"}]}], "rates": {"°C": [100, 200, 300, 400], "log10_rate_constant_cm3_per_molecule_and_s": {"ωB97M-V": [-20.2, -18.6, -17.5, -16.7], "PW6B95-D3(BJ)": [-20.2, -18.6, -17.5, -16.8], "PBE0-D3(BJ)": [-19.1, -17.7, -16.8, -16.1], "r²SCAN-D4": [-17.8, -16.7, -15.9, -15.4], "CCSD(T)": [-19.8, -18.3, -17.3, -16.5], "range": [2.4, 1.9, 1.6, 1.4]}, "ωB97M-V_log10_chance_per_collision": [-10.8, -9.3, -8.2, -7.5], "ωB97M-V_limited_at_300_°C_by": "a saddle", "ωB97M-V_tunnelling_factor_at_the_highest_saddle": [1.2, 1.1, 1.1, 1.1]}, "run_times": ["search over shapes, conformers and spins, with the learned potential OrbMol-v2, 4 runs (2 to 5 atoms): 10 to 18 s each on 4 vCPUs (AMD EPYC).", "ωB97X-D3(BJ) relaxations and vibrations, and single points in four functionals, in PySCF, 2 runs (5 atoms): 105 to 138 s each on 8 vCPUs (AMD EPYC).", "ωB97X-D3(BJ) relaxations and vibrations, and single points in four functionals, in PySCF, 2 runs (2 atoms): 8 to 10 s each on 4 vCPUs (AMD EPYC).", "search for a reaction's path, with the learned potential OrbMol-v2, 2 runs (7 atoms): 165 s each on 16 vCPUs (AMD EPYC).", "ωB97X-D3(BJ) saddle search and vibrations, and single points in four functionals, in PySCF (7 atoms): 754 s on 8 vCPUs (AMD EPYC).", "CCSD(T) in a triple-zeta basis, and MP2 in that and a quadruple-zeta one, in PySCF, 3 runs (5 to 7 atoms): 162 to 1,145 s each on 8 vCPUs (AMD EPYC).", "CCSD(T) in a triple-zeta basis, and MP2 in that and a quadruple-zeta one, in PySCF, 2 runs (2 atoms): 4 s each on 4 vCPUs (AMD EPYC)."]}